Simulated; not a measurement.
{"title": "The binding of N–N pairs in CuAl₂", "host": {"structure": "the θ phase", "space_group": "I4/mcm (140)", "sites_in_the_supercell": 96, "its_shortest_side_Å": 12.0}, "method": "Plane-wave PAW DFT in VASP 6.6.1, at 0 K and with no zero-point energy, in one periodic supercell of the ideal crystal. The learned potential PET-MAD proposed starts, and r²SCAN relaxed them. PBEsol and RPBE are single points on those structures, scaled to each one's own volume, and might themselves prefer others. All three share r²SCAN's corrections for a denser k-mesh and for elastic images. Relaxations were at a fixed lattice, at 420 eV on a 2×2×2 shifted mesh. The pairs' began shaken, and any symmetry that they nearly ended with was then made exact. The guests' values are from final single points at 500 eV, on a 4×4×4 shifted mesh, with Gaussian smearing of 0.2 eV extrapolated to none. The denser mesh is 6×6×6 shifted, with r²SCAN's density held, so VASP warns of its stress and forces, which aren't used. The ratios of the host's axes are r²SCAN's in our DFT code, another code. The potential relaxed 35 placings of the pair, and r²SCAN 3 of those: the nearest few, and the potential's lowest. So a lower form, or a bound one further apart, can have been missed. Sites are compared without the correction for images, in the limit where the host is rich in Al, and another composition can favour another site. No run with a guest had spin.", "definitions": "A binding energy is the total energy of the two lone guests' cells, less that of the pair's cell and the perfect one, so it's positive where they attract. It's corrected for each cell's elastic energy with its periodic images, by point dipoles in an anisotropic continuum, from r²SCAN's stresses and stiffness in all three methods. Each guest is on the site that r²SCAN found lowest for it alone, of those listed as tried, and may shift in a pair. Only the lowest place of each sort is given, and another, such as a second kind of void, can lie within 0.03 eV. The host lacks only the atoms that the guests replace. No further vacancy, antisite or third guest takes part, and nothing precipitates, though any of those may lie far lower. Spins are collinear, with no spin–orbit coupling. A relaxation volume is that by which the free crystal would swell, and a moment is that in the atom's own sphere. A guest's neighbours are the host's atoms up to 0.35 Å beyond its nearest. A lone guest's offset of under 0.1 Å from its site may only be left from a shaken start.", "lab_check": "Pairs in compounds haven't been checked against measurements.", "known_errors": "The cell's size is probably the largest error. Going from 108 to 256 atoms moved r²SCAN's binding energy of the closest pair by 0.004 eV (2%) for Al–Al in Cu and 0.005 (10%) for Cu–Cu in Al, but by 0.08 (48%) for Ti–O in Al, whose greatest fell by 0.06 (60%). So one of under about 0.1 eV may be the cell's, even where the methods agree. Relaxing at the coarser settings can leave 0.02 eV, which is 20% of a weak binding of 0.1 eV. In five cases, denser meshes moved r²SCAN's by up to 0.024 eV (at most 14% of a case's largest), and the other two methods', with the shared correction, by up to 0.04 (at most 42%). In two, a higher cutoff with harder datasets moved them by up to 0.008 eV (5%). Those tests moved a lone guest's relaxation volume by up to 1.3 Å³ (20%). A harder search with the same potential, from another seed, found no lower pair in 6 of 6 cases. All these tests were in Al or Cu, but for one of the self-consistent mesh in Mo. Halving the smearing moves a binding energy by 0.005 eV on average (5% of a weak one), and by up to 0.025. No second code has repeated these values.", "host's_volume_per_atom_Å³": {"r²SCAN": 14.35, "PBEsol": 14.46, "RPBE": 15.27}, "lone_guests_in_r²SCAN": {"N": {"site": "between the sites", "other_sites_tried_eV_above_it": {"between the sites, 3.0 Å from a vacancy of Al": 1.09, "between the sites, 2.8 Å from a vacancy of Cu": 0.42}, "neighbours_Å": "4 Al at 1.89", "Bader_charge": -2.41, "relaxation_volume_Å³": 6.1, "principal_elastic_dipoles_eV": [0.7, 6.4, 6.4]}}, "pairs": [{"distance_Å": 2.69, "binding_energy_eV": {"r²SCAN": -0.285, "PBEsol": -0.224, "RPBE": -0.171}, "of_which_the_corrections_eV": {"for_images": 0.012, "to_the_densest_mesh": 0.047}, "r²SCAN": {"shared_neighbours": 2, "change_in_relaxation_volume_Å³": 0.8, "host's_largest_move_Å": 0.19, "first N": {"neighbours_Å": "2 Al at 1.85, 2 Al at 1.91", "Bader_charge": -2.36}, "second N": {"neighbours_Å": "2 Al at 1.85, 2 Al at 1.91", "Bader_charge": -2.36}}}, {"distance_Å": 4.37, "binding_energy_eV": {"r²SCAN": -0.056, "PBEsol": -0.025, "RPBE": -0.032}, "of_which_the_corrections_eV": {"for_images": 0.04, "to_the_densest_mesh": -0.003}, "r²SCAN": {"shared_neighbours": 0, "change_in_relaxation_volume_Å³": 0.2, "host's_largest_move_Å": 0.24, "first N": {"neighbours_Å": "1 Al at 1.88, 2 Al at 1.89, 1 Al at 1.90", "Bader_charge": -2.42}, "second N": {"neighbours_Å": "1 Al at 1.88, 2 Al at 1.89, 1 Al at 1.90", "Bader_charge": -2.42}}}, {"distance_Å": 4.94, "binding_energy_eV": {"r²SCAN": -0.038, "PBEsol": -0.011, "RPBE": -0.01}, "of_which_the_corrections_eV": {"for_images": 0.022, "to_the_densest_mesh": 0.022}, "r²SCAN": {"shared_neighbours": 0, "change_in_relaxation_volume_Å³": 0.5, "host's_largest_move_Å": 0.22, "first N": {"neighbours_Å": "4 Al at 1.89", "Bader_charge": -2.41}, "second N": {"neighbours_Å": "1 Al at 1.87, 3 Al at 1.89", "Bader_charge": -2.42}}}], "greatest_binding_energy_of_these_eV": {"r²SCAN": -0.038, "PBEsol": -0.011, "RPBE": -0.01}, "the_methods'_agreement": {"the_closest_form": "repels in r²SCAN, PBEsol and RPBE", "each_method's_lowest_form": "repels in r²SCAN; is within 0.02 eV of no binding in PBEsol and RPBE", "methods_that_prefer_another_form_than_r²SCAN's_by_over_0.02_eV": "none"}, "atoms_near_r²SCAN's_lowest_pair_Å": "N 0.00 0.00 0.00; N 3.05 -3.05 -2.41; Al 2.01 -2.01 -1.25; Al 4.07 -1.95 -3.56; Al 1.95 -4.07 -3.56; Al 4.10 -4.10 -1.26; Al 1.05 -1.05 1.18; Al 1.06 1.06 -1.15; Al -1.06 -1.06 -1.15; Al -1.06 1.06 1.15; Cu 6.10 -3.00 -2.40; Cu 3.00 -6.10 -2.40; Cu 0.01 3.07 0.01; Cu -3.07 -0.01 0.01; Cu 3.11 -0.03 -0.01; Cu 0.03 -3.11 -0.01; Cu 2.98 0.08 -2.39; Cu -0.08 -2.98 -2.39; Al 5.14 -5.14 -3.66; Al -2.13 2.13 -1.23; Al 2.15 2.13 1.24; Al -2.13 -2.15 1.24; Al 5.17 -0.88 -1.16; Al 0.88 -5.17 -1.16; Al 0.88 -0.88 -3.63", "doubts": ["Some of these results are doubtful; see the notes after them."], "notes_on_the_results": {"doubts": ["Some of the density's maxima lie between the atoms, and their electrons count in no Bader charge.", "At 4.94 Å, the correction to the densest mesh is over half the size of r²SCAN's binding energy, and a denser one could change it again. The methods share that correction, so their agreement doesn't test it."]}, "run_times": ["a reference's energy against its size, by r²SCAN in VASP, 3 runs (4 to 6 atoms): 88 to 1,612 s each on 32 vCPUs (AMD EPYC).", "a reference's energy against its size, by PBEsol in VASP (6 atoms): 805 s on 32 vCPUs (AMD EPYC).", "a reference's energy against its size, by RPBE in VASP (6 atoms): 822 s on 32 vCPUs (AMD EPYC).", "a relaxation by r²SCAN at the quick settings, in VASP, 12 runs (96 to 98 atoms): 474 to 6,033 s each on 32 vCPUs (AMD EPYC, Intel Xeon).", "the strained host, for its stiffness, by r²SCAN in VASP, 6 runs (6 atoms): 891 to 1,284 s each on 32 vCPUs (AMD EPYC).", "tests of the perfect cell for a distortion and a moment, by r²SCAN in VASP (96 atoms): 3,405 s on 32 vCPUs (Intel Xeon).", "a single point by r²SCAN at the final settings, and on a denser mesh with its density held, in VASP, 7 runs (96 to 98 atoms): 1,790 to 13,402 s each on 32 vCPUs (AMD EPYC, Intel Xeon).", "a search with the learned potential PET-MAD, 7 runs: 57 to 240 s each on 8 vCPUs (AMD EPYC, Intel Xeon).", "a single point by PBEsol at the final settings, in VASP, 5 runs (96 to 98 atoms): 481 to 1,656 s each on 32 vCPUs (AMD EPYC, Intel Xeon).", "a single point by RPBE at the final settings, in VASP, 5 runs (96 to 98 atoms): 765 to 2,528 s each on 32 vCPUs (AMD EPYC, Intel Xeon)."]}